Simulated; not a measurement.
{"material": "P6/mmm TaB₂(10-11) on P-3m1 La₂O₃(01-11)", "family": "metals on semiconductors and insulators", "design": {"substrate": "La2O3", "film": "TaB2", "fit": 1}, "method": "One abrupt interface between two stoichiometric slabs in vacuum, at 0 K, with the film strained to the substrate. Indices are on the axes of each space group's standard setting. Each crystal was relaxed beforehand in r²SCAN+rVV10 in VASP. The learned potential PET-MAD ranked its faces and endings, and with D3 chose the arrangement, and but for magnetic metals and some other magnets set the film's thinning and inner displacements and each slab's far face, which DFT holds as they are. r²SCAN+rVV10 in our DFT code (PAW, 480 eV, dipole correction) relaxed up to 6 Å on each side of the interface, and the same atoms of each slab alone, for up to three pairs of endings. The values are those of the pair with the highest work of separation less the cost of its two cuts, which is the potential's less what the bare slabs gain in DFT. Band edges are those of the unstrained bulk crystals in HSE06, plus any spin–orbit shift from r²SCAN in VASP, lined up by the atoms' potentials in each slab's middle, and followed to the interface along any field there.", "check_against_measurements": {"summary": "The barriers were compared with published measurements on 249 pairs, whatever face was measured and with a pair's two barriers related by its measured gap, and were 0.45 eV off for electrons and 0.53 for holes (root mean square), with the largest misses on wide gaps. Their differences between two substrates under one metal beat predicting none, though for electrons only narrowly without the gaps of over 5 eV, but those between two metals on one substrate didn't: they were 0.44 eV off against 0.38, though 70% of those measured at 0.2 eV or more had the right sign. The works were compared with those of 62 pairs, mostly from liquid drops on ceramics or glass and then raised by 28% (the median by which the solid metals' calculated surface energies exceed their liquids' measured surface tensions), and were 0.76 J/m² too high on average, most of all on nitrides, SiC and diamond, and their differences were worse than predicting none (1.04 against 0.54 J/m²). The dipole is unchecked. Where two metals' barriers were calculated to differ by 0.65 eV or more, the measured difference was typically a third of that, so a ranking of metals is the calculation's, and may not hold in real contacts. The 25 electron barriers that were calculated at 0.6 eV or less, with 1.5 eV or more for holes, were 0.5 eV too low on average. About a fifth of the library was added after this comparison: most of its magnets, ordered alloys and semimetals, every crystal of over 24 atoms, and those with Pr, Nd or a noble gas. Eleven electron barriers with those metals, seven of them Cr's, were then 0.77 eV off, or 0.43 without Cr on BN, which was 2.2 eV too low. Three more were stopped unfinished.", "properties": {"electron barrier": {"bar": "missed, with an error in a change of substrate of 0.63 eV, against a bar of 0.40 and 1.31 for predicting no change", "least_change_taken_as_resolved": "0.65 eV"}, "hole barrier": {"bar": "missed, with an error in a change of substrate of 0.80 eV, against a bar of 0.40 and 1.71 for predicting no change", "least_change_taken_as_resolved": "0.8 eV"}}, "failed": {"a barrier's change between two metals on one substrate": "an error of 0.44 eV, against a bar of 0.40 and 0.38 for predicting no change", "work of separation": "an error in a change of 1.04 J/m², against a bar of 0.45 and 0.54 for predicting no change"}}, "known_limit": "Against measurements of liquid metals on crystals with a gap, this method's works of separation did worse than predicting no change. They are those of ideal, clean faces, and can be many times the measured ones, above all on diamond, SiC and nitrides.", "warnings": ["Nothing tests how far the two crystals would react in time, or whether this interface could be grown. Other faces, endings or oxygen contents can give very different values."], "substrate": {"formula": "La2O3", "space_group": "P-3m1", "lattice_lengths_A": [3.924, 3.924, 6.077], "face": "(01-11)", "cells_in_the_ending": 1, "outer_planes_before_relaxing": "O, LaO at 0.8 Å, La at 1.2 Å, O at 1.9 Å", "on_the_relaxed_bare_face": "each element's outermost atom lies at a depth of 0.0 Å for O and 0.6 Å for La", "hse06_gap_eV": 5.27, "r2scan_rvv10_gap_without_spin_orbit_coupling_eV": 4.18, "spin_orbit_coupling_included": true, "bare_ionisation_energy_eV": 5.93, "bare_electron_affinity_eV": 0.65}, "film": {"formula": "TaB2", "space_group": "P6/mmm", "lattice_lengths_A": [3.082, 3.082, 3.31], "face": "(10-11)", "cells_in_the_ending": 1, "outer_planes_before_relaxing": "B, Ta at 0.3 Å, B at 0.7 Å, B at 2.1 Å", "on_the_relaxed_bare_face": "each element's outermost atom lies at a depth of 0.0 Å for B and 0.4 Å for Ta", "note": "The lattice lengths are the unstrained crystal's, and the bare levels the strained film's.", "bare_work_function_eV": 4.53}, "fit": "6 cells of TaB₂(10-11) on 3 of La₂O₃(01-11), with [1-543] along [10-1-1], in 82.0 Å² and 213 atoms; the film is strained by +3.6% and +0.6% in the plane and −0.6% along its normal", "values": {"electron_barrier_eV": 2.02, "hole_barrier_eV": 3.26, "work_of_separation_J_per_m2": 1.26, "shortest_distance_across_A": 1.47, "interface_dipole_eV": 1.86}, "standard_errors": {}, "definitions": {"electron_barrier_eV": "The substrate's conduction edge less the Fermi level.", "hole_barrier_eV": "The Fermi level less the substrate's valence edge.", "work_of_separation_J_per_m2": "The energy to part the interface into two relaxed slabs, with the film still strained.", "shortest_distance_across_A": "The shortest distance between an atom of the substrate and one of the film.", "interface_dipole_eV": "How far joining raises the film's levels against the substrate's, from where a common vacuum level puts them."}, "search": ["the learned potential PET-MAD, with D3's dispersion, relaxed 32 placings, and has a work of separation of 1.38 J/m² for this one", "La₂O₃ ends, before relaxing and in one cell of its face, in O, LaO at 0.8 Å, La at 1.2 Å, O at 1.9 Å", "TaB₂ ends, before relaxing and in one cell of its face, in B, Ta at 0.3 Å, B at 0.7 Å, B at 2.1 Å"], "other_endings": [], "bonding": "shortest distance across 1.47 Å (B–O, the film's atom first); contacts within 1.17 times their covalent radii and 0.7 Å of both atoms' shortest: B–O 1.2 per nm² at 1.47 Å, Ta–O 2.4 per nm² at 2.07–2.14 Å, B–La 9.8 per nm² at 3.09–3.29 Å, Ta–La 3.7 per nm² at 3.19–3.97 Å", "structure": {"cell_A": [[5.886, 6.963, 0.0], [-5.886, 6.963, 0.0], [0.0, 0.0, 46.08]], "symbols": "O La O La O O La O La O O La O La O O La O La O O La O La O O La O La O O La O La O O La O La O O La O La O O La O La O O La O La O O La O La O O La O La O O La O La O O La O La O O La O La O O La O La O O La O La O O La O La O O La O La O O La O La O B Ta B B Ta B B Ta B B Ta B B Ta B B Ta B B Ta B B Ta B B Ta B B Ta B B Ta B B Ta B B Ta B B Ta B B Ta B B Ta B B Ta B B Ta B B Ta B B Ta B B Ta B B Ta B B Ta B B Ta B B Ta B B Ta B B Ta B B Ta B B Ta B B Ta B B Ta B B Ta B B Ta B B Ta B B Ta B B Ta B", "substrate_atoms": 105, "positions_from_the_learned_potential_A": [[-0.0, 12.93, 6.9], [-3.93, 4.84, 7.48], [0.0, 9.79, 7.91], [1.96, 8.01, 8.04], [-0.0, 6.9, 8.69], [1.96, 11.31, 9.75], [-0.0, 10.14, 10.38], [1.96, 8.27, 10.59], [-3.92, 6.43, 10.97], [0.0, 12.28, 11.61], [0.0, 9.62, 12.7], [1.96, 8.49, 13.37], [-3.92, 6.63, 13.63], [0.0, 11.74, 13.89], [1.96, 10.62, 14.56], [1.96, 7.96, 15.67], [-3.92, 6.83, 16.34], [0.0, 11.94, 16.6], [1.96, 10.09, 16.86], [0.0, 8.96, 17.53], [-3.92, 6.3, 18.64], [0.0, 12.13, 19.3], [1.96, 10.28, 19.56], [-0.0, 8.43, 19.83], [1.96, 7.3, 20.49], [0.01, 11.58, 21.59], [1.97, 10.46, 22.3], [0.01, 8.65, 22.67], [-0.04, 13.77, 22.76], [-3.96, 5.62, 23.44], [1.99, 9.99, 24.65], [-0.02, 8.81, 25.2], [-1.89, 7.09, 25.15], [-4.2, 5.29, 25.71], [0.03, 10.74, 26.53], [1.96, 5.97, 6.9], [3.92, 4.84, 7.48], [1.97, 2.83, 7.91], [-1.96, 8.01, 8.04], [-3.92, 6.9, 8.69], [-1.96, 11.31, 9.75], [1.96, 3.18, 10.38], [-1.96, 8.27, 10.59], [3.92, 6.43, 10.97], [1.96, 5.31, 11.61], [1.96, 2.65, 12.7], [-1.96, 8.49, 13.37], [3.92, 6.63, 13.63], [1.96, 4.78, 13.89], [-1.96, 10.62, 14.56], [-1.96, 7.96, 15.67], [3.92, 6.83, 16.34], [1.96, 4.98, 16.6], [-1.96, 10.09, 16.86], [-3.92, 8.96, 17.53], [3.92, 6.3, 18.64], [1.96, 5.17, 19.3], [-1.96, 10.28, 19.56], [-3.92, 8.43, 19.83], [-1.96, 7.3, 20.49], [1.94, 4.62, 21.62], [-1.95, 10.47, 22.26], [-4.0, 8.66, 22.78], [2.0, 6.79, 22.8], [3.95, 5.58, 23.41], [-1.98, 10.03, 24.59], [-3.91, 8.82, 25.25], [-0.03, 0.12, 25.25], [3.95, 5.25, 25.69], [2.71, 3.55, 26.96], [-1.96, 5.97, 6.9], [-0.0, 4.84, 7.48], [-1.96, 2.83, 7.91], [-0.0, 1.05, 8.04], [3.92, 6.9, 8.69], [0.0, 4.35, 9.75], [-1.96, 3.18, 10.38], [-0.0, 1.31, 10.59], [0.0, 6.43, 10.97], [-1.96, 5.31, 11.61], [-1.96, 2.65, 12.7], [0.0, 1.53, 13.37], [0.0, 6.63, 13.63], [-1.96, 4.78, 13.89], [0.0, 3.65, 14.56], [-0.0, 0.99, 15.67], [0.0, 6.83, 16.34], [-1.96, 4.98, 16.6], [-0.0, 3.12, 16.86], [3.92, 8.96, 17.53], [-0.0, 6.3, 18.64], [-1.96, 5.17, 19.3], [0.0, 3.32, 19.56], [3.92, 8.43, 19.83], [0.0, 0.34, 20.49], [-1.95, 4.64, 21.62], [-0.02, 3.51, 22.36], [3.97, 8.65, 22.5], [-1.99, 6.76, 22.77], [0.0, 5.64, 23.48], [-0.02, 3.17, 24.86], [3.85, 8.98, 25.65], [2.19, 7.0, 25.26], [-0.26, 5.35, 25.72], [-2.25, 4.39, 26.48], [-0.29, 7.42, 39.18], [-1.15, 5.13, 38.79], [-1.99, 7.46, 38.91], [-2.37, 8.52, 37.17], [-0.27, 7.36, 36.81], [-1.1, 9.66, 36.49], [-1.5, 6.12, 35.11], [-2.33, 8.42, 34.77], [-0.21, 7.23, 34.42], [-0.6, 8.3, 33.05], [-1.44, 5.95, 32.7], [-2.25, 8.25, 32.36], [0.28, 5.86, 31.01], [-0.54, 8.16, 30.63], [-1.4, 5.81, 30.3], [-1.76, 6.88, 28.72], [0.37, 5.72, 28.77], [-0.5, 8.0, 28.23], [-0.29, 12.07, 39.18], [-1.15, 9.77, 38.79], [3.9, 5.14, 38.91], [3.51, 6.2, 37.17], [-0.27, 12.0, 36.81], [4.78, 7.34, 36.49], [-1.5, 10.76, 35.11], [3.56, 6.09, 34.77], [-0.21, 11.87, 34.42], [-0.6, 12.94, 33.05], [-1.42, 10.6, 32.71], [3.62, 5.93, 32.37], [0.3, 10.5, 30.95], [-0.53, 12.8, 30.69], [-1.35, 10.47, 30.28], [-1.75, 11.6, 28.91], [0.31, 10.36, 28.5], [-0.53, 12.77, 28.36], [-3.23, 6.26, 39.18], [1.79, 10.93, 38.79], [-4.93, 6.3, 38.91], [-5.32, 7.36, 37.17], [-3.21, 6.2, 36.81], [-4.05, 8.5, 36.49], [1.45, 11.92, 35.11], [-5.27, 7.25, 34.77], [-3.16, 6.07, 34.42], [-3.54, 7.14, 33.05], [1.51, 11.76, 32.69], [-5.2, 7.09, 32.37], [-2.66, 4.68, 30.97], [-3.48, 6.98, 30.64], [1.58, 11.61, 30.24], [-4.69, 5.73, 28.74], [-2.51, 4.53, 28.54], [-3.45, 6.92, 28.24], [2.66, 3.94, 39.18], [-4.1, 8.61, 38.79], [0.96, 3.98, 38.91], [0.57, 5.04, 37.17], [2.67, 3.88, 36.81], [1.84, 6.18, 36.49], [1.45, 2.63, 35.11], [0.62, 4.93, 34.77], [2.73, 3.75, 34.42], [2.34, 4.82, 33.05], [1.52, 2.47, 32.72], [0.68, 4.77, 32.36], [-2.64, 9.33, 30.98], [2.42, 4.66, 30.66], [1.58, 2.34, 30.33], [1.14, 3.4, 28.95], [-2.61, 9.2, 28.66], [2.42, 4.48, 28.11], [2.66, 8.59, 39.18], [1.79, 6.29, 38.79], [0.96, 8.62, 38.91], [0.57, 9.68, 37.17], [2.67, 8.52, 36.81], [1.84, 10.82, 36.49], [1.45, 7.28, 35.11], [0.62, 9.58, 34.77], [2.73, 8.39, 34.42], [2.34, 9.46, 33.05], [1.51, 7.12, 32.71], [0.68, 9.42, 32.35], [3.23, 7.02, 31.0], [2.4, 9.32, 30.62], [1.57, 6.99, 30.33], [1.18, 8.03, 28.73], [3.29, 6.9, 28.72], [2.44, 9.15, 28.27], [-0.29, 2.78, 39.18], [4.73, 7.45, 38.79], [-1.99, 2.82, 38.91], [-2.37, 3.88, 37.17], [-0.27, 2.72, 36.81], [-1.1, 5.02, 36.49], [4.39, 8.44, 35.11], [-2.33, 3.77, 34.77], [-0.21, 2.59, 34.42], [-0.6, 3.66, 33.05], [4.45, 8.27, 32.71], [-2.27, 3.61, 32.36], [0.29, 1.21, 31.0], [-0.56, 3.5, 30.67], [4.51, 8.16, 30.32], [-1.75, 2.21, 28.73], [0.34, 1.07, 28.71], [-0.44, 3.34, 28.31]], "relaxed_positions_A": [[-0.0, 12.93, 6.9], [-3.93, 4.84, 7.48], [0.0, 9.79, 7.91], [1.96, 8.01, 8.04], [-0.0, 6.9, 8.69], [1.96, 11.31, 9.75], [-0.0, 10.14, 10.38], [1.96, 8.27, 10.59], [-3.92, 6.43, 10.97], [0.0, 12.28, 11.61], [0.0, 9.62, 12.7], [1.96, 8.49, 13.37], [-3.92, 6.63, 13.63], [0.0, 11.74, 13.89], [1.96, 10.62, 14.56], [1.96, 7.96, 15.67], [-3.92, 6.83, 16.34], [0.0, 11.94, 16.6], [1.96, 10.09, 16.86], [0.0, 8.96, 17.53], [-3.92, 6.3, 18.64], [0.0, 12.13, 19.3], [1.96, 10.28, 19.56], [0.0, 8.43, 19.83], [1.96, 7.3, 20.49], [0.0, 11.53, 21.57], [1.96, 10.44, 22.3], [0.01, 8.61, 22.64], [-0.03, 13.72, 22.78], [-3.95, 5.59, 23.42], [1.97, 9.95, 24.63], [0.0, 8.77, 25.29], [-1.95, 7.03, 25.18], [-4.13, 5.23, 25.72], [0.05, 10.71, 26.53], [1.96, 5.97, 6.9], [3.92, 4.84, 7.48], [1.97, 2.83, 7.91], [-1.96, 8.01, 8.04], [-3.92, 6.9, 8.69], [-1.96, 11.31, 9.75], [1.96, 3.18, 10.38], [-1.96, 8.27, 10.59], [3.92, 6.43, 10.97], [1.96, 5.31, 11.61], [1.96, 2.65, 12.7], [-1.96, 8.49, 13.37], [3.92, 6.63, 13.63], [1.96, 4.78, 13.89], [-1.96, 10.62, 14.56], [-1.96, 7.96, 15.67], [3.92, 6.83, 16.34], [1.96, 4.98, 16.6], [-1.96, 10.09, 16.86], [-3.92, 8.96, 17.53], [3.92, 6.3, 18.64], [1.96, 5.17, 19.3], [-1.96, 10.28, 19.56], [-3.92, 8.43, 19.83], [-1.96, 7.3, 20.49], [1.95, 4.58, 21.6], [-1.95, 10.43, 22.28], [-3.97, 8.63, 22.73], [2.0, 6.75, 22.82], [3.95, 5.53, 23.42], [-1.95, 9.97, 24.62], [-3.88, 8.79, 25.26], [-0.05, 0.05, 25.23], [3.99, 5.19, 25.71], [2.55, 3.65, 26.92], [-1.96, 5.97, 6.9], [-0.0, 4.84, 7.48], [-1.96, 2.83, 7.91], [-0.0, 1.05, 8.04], [3.92, 6.9, 8.69], [0.0, 4.35, 9.75], [-1.96, 3.18, 10.38], [-0.0, 1.31, 10.59], [0.0, 6.43, 10.97], [-1.96, 5.31, 11.61], [-1.96, 2.65, 12.7], [0.0, 1.53, 13.37], [0.0, 6.63, 13.63], [-1.96, 4.78, 13.89], [0.0, 3.65, 14.56], [0.0, 0.99, 15.67], [0.0, 6.83, 16.34], [-1.96, 4.98, 16.6], [0.0, 3.12, 16.86], [3.92, 8.96, 17.53], [0.0, 6.3, 18.64], [-1.96, 5.17, 19.3], [0.0, 3.32, 19.56], [3.92, 8.43, 19.83], [0.0, 0.34, 20.49], [-1.94, 4.58, 21.6], [0.0, 3.49, 22.36], [3.96, 8.61, 22.64], [-1.97, 6.73, 22.79], [0.01, 5.61, 23.49], [0.01, 3.1, 24.8], [3.86, 8.91, 25.49], [2.2, 6.97, 25.26], [-0.22, 5.24, 25.75], [-2.2, 4.31, 26.51], [-0.28, 7.39, 39.25], [-1.15, 5.1, 38.86], [-1.98, 7.42, 38.98], [-2.37, 8.49, 37.24], [-0.27, 7.33, 36.88], [-1.1, 9.63, 36.56], [-1.49, 6.08, 35.18], [-2.33, 8.38, 34.84], [-0.21, 7.2, 34.49], [-0.6, 8.27, 33.12], [-1.44, 5.92, 32.78], [-2.26, 8.22, 32.42], [0.27, 5.85, 31.07], [-0.56, 8.17, 30.71], [-1.41, 5.81, 30.36], [-1.78, 6.88, 28.7], [0.34, 5.76, 28.84], [-0.54, 8.03, 28.28], [-0.28, 12.03, 39.25], [-1.15, 9.74, 38.86], [3.9, 5.1, 38.98], [3.52, 6.17, 37.24], [-0.27, 11.97, 36.88], [4.79, 7.31, 36.56], [-1.49, 10.73, 35.18], [3.56, 6.06, 34.84], [-0.21, 11.84, 34.49], [-0.6, 12.91, 33.12], [-1.44, 10.56, 32.78], [3.62, 5.9, 32.44], [0.29, 10.48, 31.01], [-0.57, 12.8, 30.76], [-1.37, 10.45, 30.34], [-1.79, 11.58, 28.92], [0.31, 10.4, 28.56], [-0.55, 12.75, 28.42], [-3.23, 6.23, 39.25], [1.79, 10.9, 38.86], [-4.93, 6.26, 38.98], [-5.31, 7.33, 37.24], [-3.21, 6.17, 36.88], [-4.04, 8.47, 36.56], [1.45, 11.89, 35.18], [-5.27, 7.22, 34.84], [-3.15, 6.04, 34.49], [-3.54, 7.11, 33.12], [1.5, 11.72, 32.77], [-5.2, 7.06, 32.43], [-2.67, 4.67, 31.03], [-3.49, 6.96, 30.71], [1.56, 11.6, 30.31], [-4.72, 5.73, 28.73], [-2.54, 4.54, 28.61], [-3.48, 6.91, 28.29], [2.66, 3.91, 39.25], [-4.09, 8.58, 38.86], [0.96, 3.94, 38.98], [0.57, 5.01, 37.24], [2.67, 3.85, 36.88], [1.84, 6.15, 36.56], [1.45, 2.6, 35.18], [0.62, 4.9, 34.84], [2.73, 3.72, 34.49], [2.34, 4.78, 33.12], [1.52, 2.43, 32.79], [0.68, 4.75, 32.44], [-2.65, 9.32, 31.06], [2.4, 4.64, 30.75], [1.57, 2.32, 30.4], [1.11, 3.41, 29.02], [-2.63, 9.22, 28.75], [2.37, 4.45, 28.13], [2.66, 8.55, 39.25], [1.79, 6.26, 38.86], [0.96, 8.59, 38.98], [0.57, 9.65, 37.24], [2.67, 8.49, 36.88], [1.84, 10.79, 36.56], [1.45, 7.24, 35.18], [0.62, 9.54, 34.84], [2.73, 8.36, 34.49], [2.34, 9.43, 33.12], [1.51, 7.1, 32.8], [0.68, 9.39, 32.42], [3.22, 7.01, 31.07], [2.38, 9.33, 30.72], [1.55, 6.97, 30.41], [1.14, 8.04, 28.6], [3.23, 6.9, 28.8], [2.42, 9.15, 28.32], [-0.28, 2.75, 39.25], [4.74, 7.42, 38.86], [-1.98, 2.78, 38.98], [-2.37, 3.84, 37.24], [-0.27, 2.69, 36.88], [-1.1, 4.99, 36.56], [4.39, 8.4, 35.18], [-2.33, 3.74, 34.84], [-0.21, 2.56, 34.49], [-0.6, 3.62, 33.12], [4.45, 8.25, 32.78], [-2.28, 3.59, 32.43], [0.28, 1.19, 31.06], [-0.55, 3.5, 30.75], [4.49, 8.15, 30.38], [-1.78, 2.2, 28.75], [0.33, 1.07, 28.78], [-0.47, 3.33, 28.38]], "largest_force_eV_per_A": 0.075}, "run_times": ["structure search with the learned potential PET-MAD and D3 (213 atoms): 320 s on 16 vCPUs (AMD EPYC).", "r²SCAN+rVV10 potentials and edges of a bulk crystal in our DFT code (5 atoms): 6 s on 16 vCPUs (AMD EPYC).", "HSE06 band edges of a bulk crystal in our DFT code (5 atoms): 7 s on 16 vCPUs (AMD EPYC).", "r²SCAN+rVV10 relaxation of a slab in our DFT code, 3 runs (105 to 213 atoms): 69 to 477 s each on 16 vCPUs (AMD EPYC).", "r²SCAN+rVV10 single point of a slab in our DFT code (213 atoms): 459 s on 60 vCPUs (Intel Xeon).", "r²SCAN+rVV10 single point of a slab in our DFT code, 2 runs (105 to 108 atoms): 60 to 126 s each on 16 vCPUs (AMD EPYC)."]}